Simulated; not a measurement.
{"property": "segregation of a dopant, solute or vacancy to a planar fault", "host": "C", "host_structure": "diamond-cubic", "fault": "coherent twin boundary on (1 1 1)", "guest": "Ge on a site of C, neutral", "series": ["Guests on sites of C at the coherent twin boundary on (1 1 1) in diamond-cubic C"], "definition": "A segregation energy is that of the cell with the guest at a site, less that with it at the reference, 9.0 Å from the fault's middle. A negative one means that the fault binds the guest. The record is for this charge alone, which needn't be the stable one.", "method": "r²SCAN, with plane waves and PAW, in a fixed periodic cell of 432 sites, in which the faults lie 19 Å apart and the guest 8.7 Å from its images. The learned potential PET-MAD, which knows no charge, relaxed 24 starts, with the guest or its neighbours pushed off each site. r²SCAN relaxed every atom, from each ideal site, shaken and without symmetry. The plane waves faded out smoothly about a cutoff of 390 eV, with Gaussian smearing of 0.01 eV, and energies are taken to zero width. The k-mesh was 3×3×1, shifted off Γ. The DFT code's search for lower electronic states ran on each final structure, and included magnetic ones. HSE06 and PBEsol repeated the main sites as single points on r²SCAN's structures, at 390 and 390 eV. The structures were scaled by 0.998 for PBEsol, which brings the pure host to that functional's own volume. There is no spin–orbit coupling, and no vibration or temperature. Neighbours are listed out to 1.88 Å, or to 1.22 times the nearest one's distance if that is more.", "known_errors": "No segregation energy has been checked against a measurement. Wider or longer cells moved ten guests' energies by 0.003 eV (3%) on average, and at most by 0.019. A search with about three times the starts, and harder shakes, changed one of 32 cases drawn at random by over 0.01 eV: an interstitial H, by 0.08. None of those guests had a lone pair.", "segregation_energy_on_the_site_nearest_the_fault's_middle_eV": {"r2SCAN": -0.312, "HSE06": -0.303, "PBEsol": -0.307}, "agreement": "The methods agree on the sign. They span 0.009, or 3% of their mean size.", "sites": [{"height_ang": -0.78, "segregation_energy_eV": {"r2SCAN": -0.312, "HSE06": -0.303, "PBEsol": -0.307}, "r2SCAN": {"without_the_guest": {"stacking": "hexagonal", "neighbours_ang": "3 C at 1.543, 1 C at 1.565", "bader_charge_e": -0.01}, "neighbours_ang": "3 C at 1.771, 1 C at 1.782", "move_off_the_site_ang": 0.01, "bader_charge_e": 1.68, "gap_on_a_mesh_that_misses_the_band_edges_eV": 4.62}}, {"height_ang": -1.3, "segregation_energy_eV": {"r2SCAN": -0.198, "HSE06": -0.192, "PBEsol": -0.185}, "r2SCAN": {"without_the_guest": {"stacking": "cubic", "neighbours_ang": "4 C at 1.542", "bader_charge_e": 0.01}, "neighbours_ang": "4 C at 1.774", "move_off_the_site_ang": 0.0, "bader_charge_e": 1.71, "gap_on_a_mesh_that_misses_the_band_edges_eV": 4.61}}, {"height_ang": -2.84, "segregation_energy_eV": {"r2SCAN": 0.033}, "r2SCAN": {"without_the_guest": {"stacking": "cubic", "neighbours_ang": "4 C at 1.541", "bader_charge_e": 0.0}, "neighbours_ang": "4 C at 1.767", "move_off_the_site_ang": 0.0, "bader_charge_e": 1.7, "gap_on_a_mesh_that_misses_the_band_edges_eV": 4.63}}, {"height_ang": -3.35, "segregation_energy_eV": {"r2SCAN": 0.002}, "r2SCAN": {"without_the_guest": {"stacking": "cubic", "neighbours_ang": "4 C at 1.542", "bader_charge_e": 0.0}, "neighbours_ang": "4 C at 1.768", "move_off_the_site_ang": 0.0, "bader_charge_e": 1.7, "gap_on_a_mesh_that_misses_the_band_edges_eV": 4.61}}, {"height_ang": -7.46, "segregation_energy_eV": {"r2SCAN": 0.0}, "r2SCAN": {"without_the_guest": {"stacking": "cubic", "neighbours_ang": "4 C at 1.541", "bader_charge_e": 0.0}, "neighbours_ang": "3 C at 1.767, 1 C at 1.772", "move_off_the_site_ang": 0.0, "bader_charge_e": 1.7, "gap_on_a_mesh_that_misses_the_band_edges_eV": 4.62}}, {"height_ang": -9.01, "role": "the reference", "stands_at_eV": 0.0, "r2SCAN": {"without_the_guest": {"stacking": "cubic", "neighbours_ang": "4 C at 1.541", "bader_charge_e": 0.0}, "neighbours_ang": "3 C at 1.767, 1 C at 1.772", "move_off_the_site_ang": 0.0, "bader_charge_e": 1.7, "gap_on_a_mesh_that_misses_the_band_edges_eV": 4.62}}], "change_in_the_fault's_energy_for_each_percent_of_those_sites_mJ_per_m2": {"about": "It's an estimate for dilute guests spread at random, with no segregation. One part sums the energies on the 8 atomic planes of C nearest the fault, and is uncertain by about 1.2, from the reference alone. The other is from the fault's own stress, as each per cent changes the lattice by +0.653%, taken as alike along all axes.", "r2SCAN": -7.6, "its_parts": {"from_the_sites": -27.7, "from_the_lattice": 20.1}}, "relaxation_volume_at_the_reference_from_the_cell's_pressure_r2SCAN_ang3": 11.1, "clean_fault_r2SCAN": {"energy_mJ_per_m2": 122, "expansion_along_the_normal_ang": 0.028, "volume_for_each_site_ang3": 5.65}, "perfect_crystal_r2SCAN": {"space_group": "Fd-3m (227)", "unstrained_cell_to_which_the_indices_refer": {"a_ang": 3.56, "b_ang": 3.56, "c_ang": 3.56, "alpha": 90.0, "beta": 90.0, "gamma": 90.0}, "bulk_modulus_at_fixed_shape_and_sites_GPa": 452, "unstrained_gap_eV": 4.36}, "structures_r2SCAN": {"about": "The atoms are those nearest the guest, in Å from it, with z along the fault's normal.", "cell_ang": [[7.551, -4.36, 0.0], [0.0, 8.72, 0.0], [0.0, 0.0, 37.051]], "at_a_height_of_-0.78_ang": ["Ge 0.000 0.000 0.000", "C -1.440 0.831 -0.609", "C 0.000 -1.663 -0.609", "C 1.440 0.831 -0.609", "C 0.000 0.000 1.782", "C 1.302 2.216 -0.027", "C 2.570 0.020 -0.027", "C -1.268 -2.236 -0.027", "C 1.268 -2.236 -0.027", "C -2.570 0.020 -0.027", "C -1.302 2.216 -0.027", "C -1.298 0.749 -2.116", "C -1.275 0.736 2.134", "C 0.000 -1.499 -2.116", "C 0.000 -1.472 2.134", "C 1.298 0.749 -2.116", "C 1.275 0.736 2.134"], "at_the_reference": ["Ge 0.000 0.000 0.000", "C 1.440 0.832 -0.597", "C 0.000 -1.663 -0.597", "C -1.441 0.832 -0.597", "C 0.000 0.000 1.772", "C 1.299 2.217 -0.015", "C 2.570 0.017 -0.015", "C -1.270 -2.234 -0.015", "C 1.270 -2.234 -0.015", "C -2.570 0.017 -0.015", "C -1.299 2.217 -0.015", "C -1.274 -0.736 2.118", "C 1.274 -0.736 2.118", "C 0.000 1.471 2.118", "C 1.299 0.750 -2.104", "C 0.000 -1.500 -2.104", "C -1.299 0.750 -2.104"]}, "run_times": ["r²SCAN relaxation of the perfect crystal, in the DFT code (2 atoms): 6 s on 8 vCPUs (AMD EPYC).", "r²SCAN relaxation of a fault, with single points of it and of the perfect crystal, in the DFT code (36 atoms): 49 s on 16 vCPUs (AMD EPYC).", "a search of a guest's sites and forms on the learned potential PET-MAD (432 atoms): 570 s on 32 vCPUs (AMD EPYC).", "r²SCAN runs of the wide cell without a guest, in the DFT code, 2 runs (432 atoms): 43 to 302 s each on 16 vCPUs (AMD EPYC, AMD EPYC 9755).", "r²SCAN relaxation and single point of a guest at one site, in the DFT code, 6 runs (432 atoms): 819 to 1,036 s each on 16 vCPUs (AMD EPYC 9755).", "HSE06 single points on r²SCAN's structures, in the DFT code (432 atoms): 6,155 s on 32 vCPUs (AMD EPYC 9755).", "PBEsol search for the perfect crystal's volume, in the DFT code (2 atoms): 3 s on 8 vCPUs (AMD EPYC).", "PBEsol single points on r²SCAN's structures, in the DFT code, 3 runs (432 atoms): 338 to 486 s each on 16 vCPUs (AMD EPYC 9755, Intel Xeon 6975P-C)."]}